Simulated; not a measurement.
{"material": "Fddd Sc₂S₃(001) on Pnma GeS(001)", "family": "junctions of semiconductors and insulators", "design": {"substrate": "GeS", "film": "Sc2S3", "fit": 1}, "method": "One abrupt interface between two stoichiometric slabs in vacuum, at 0 K, with the film strained to the substrate. Indices are on the axes of each space group's standard setting. Each crystal was relaxed beforehand in r²SCAN+rVV10 in VASP. The learned potential PET-MAD ranked its faces and endings, and with D3 chose the arrangement, and but for magnetic metals and some other magnets set the film's thinning and inner displacements and each slab's far face, which DFT holds as they are. r²SCAN+rVV10 in our DFT code (PAW, 480 eV, dipole correction) relaxed up to 6 Å on each side of the interface, and the same atoms of each slab alone, for up to three pairs of endings. The values are those of the pair with the highest work of separation less the cost of its two cuts, which is the potential's less what the bare slabs gain in DFT. Band edges are those of the unstrained bulk crystals in HSE06, plus any spin–orbit shift from r²SCAN in VASP, lined up by the atoms' potentials in each slab's middle, and followed to the interface along any field there.", "check_against_measurements": {"summary": "The valence offsets were compared with published measurements on 103 pairs, whatever face was measured, and the conduction offsets on 40, many of them derived from measured gaps. They were 0.91 and 0.93 eV off (root mean square). Half of the valence offsets were within 0.38 eV, but 19 missed by over 1 eV, and the worst by 3.9 eV. Sorted afterwards, those with a face that is said to be made neutral by a partly filled plane, or with a warning of a field, did no better than predicting no change, and those with a gap of over 6 eV were about 1.2 eV off. The work and the dipole are unchecked. About a fifth of the library was added after this comparison: most of its magnets, ordered alloys and semimetals, every crystal of over 24 atoms, and those with Pr, Nd or a noble gas.", "properties": {"valence offset": {"bar": "missed, with a mean error in a change of 0.92 eV, against a bar of 0.35 and 1.76 for predicting no change", "least_change_taken_as_resolved": "0.95 eV"}, "conduction offset": {"bar": "missed, with a mean error in a change of 0.70 eV, against a bar of 0.35 and 1.42 for predicting no change", "least_change_taken_as_resolved": "0.95 eV"}}}, "known_limit": "Our DFT code often warns that a k-mesh, which is shifted off Γ, lacks the crystal's symmetry. For 107 bulk crystals with that warning, the HSE06 gaps were within 0.1 eV of VASP's. Its effect on the slabs is untested.", "warnings": ["Nothing tests how far the two crystals would react in time, or whether this interface could be grown. Other faces, endings or oxygen contents can give very different values."], "substrate": {"formula": "GeS", "space_group": "Pnma", "lattice_lengths_A": [10.519, 3.602, 4.409], "face": "(001)", "cells_in_the_ending": 1, "outer_planes_before_relaxing": "Ge, S₂ at 1.6 Å, Ge at 2.2 Å", "on_the_relaxed_bare_face": "each element's outermost atom lies at a depth of 0.0 Å for Ge and 1.2 Å for S", "hse06_gap_eV": 1.69, "r2scan_rvv10_gap_without_spin_orbit_coupling_eV": 1.3, "spin_orbit_coupling_included": true, "bare_ionisation_energy_eV": 5.13, "bare_electron_affinity_eV": 3.44}, "film": {"formula": "Sc2S3", "space_group": "Fddd", "lattice_lengths_A": [7.385, 10.382, 22.053], "face": "(001)", "cells_in_the_ending": 1, "outer_planes_before_relaxing": "ScS₂, Sc₂S₂ at 1.8 Å", "on_the_relaxed_bare_face": "each element's outermost atom lies at a depth of 0.0 Å for S and 0.3 Å for Sc", "note": "The lattice lengths are the unstrained crystal's, and the bare levels the strained film's.", "hse06_gap_eV": 1.93, "r2scan_rvv10_gap_without_spin_orbit_coupling_eV": 1.31, "spin_orbit_coupling_included": false, "bare_ionisation_energy_eV": 6.01, "bare_electron_affinity_eV": 4.08}, "fit": "2 cells of Sc₂S₃(001) on 2 of GeS(001), with [100] along [010], in 75.8 Å² and 160 atoms; the film is strained by +1.3% and −2.5% in the plane and +0.7% along its normal", "values": {"valence_offset_eV": -0.82, "conduction_offset_eV": -0.58, "work_of_separation_J_per_m2": 0.41, "shortest_distance_across_A": 2.87, "interface_dipole_eV": 0.06, "alignment": "staggered (type II), with the lower conduction edge in Sc₂S₃ and the higher valence edge in GeS"}, "standard_errors": {}, "definitions": {"valence_offset_eV": "The film's valence edge less the substrate's.", "conduction_offset_eV": "The film's conduction edge less the substrate's.", "work_of_separation_J_per_m2": "The energy to part the interface into two relaxed slabs, with the film still strained.", "shortest_distance_across_A": "The shortest distance between an atom of the substrate and one of the film.", "interface_dipole_eV": "How far joining raises the film's levels against the substrate's, from where a common vacuum level puts them."}, "search": ["the learned potential PET-MAD, with D3's dispersion, relaxed 32 placings, and has a work of separation of 0.47 J/m² for this one", "GeS ends, before relaxing and in one cell of its face, in Ge, S₂ at 1.6 Å, Ge at 2.2 Å", "Sc₂S₃ ends, before relaxing and in one cell of its face, in ScS₂, Sc₂S₂ at 1.8 Å"], "other_endings": [], "bonding": "shortest distance across 2.87 Å (Sc–Ge, the film's atom first); contacts within 1.17 times their covalent radii and 0.7 Å of both atoms' shortest: Sc–Ge 2.6 per nm² at 2.87–2.88 Å, Sc–S 1.3 per nm² at 2.89 Å", "structure": {"cell_A": [[7.204, 0.0, 0.0], [0.0, 10.519, 0.0], [0.0, 0.0, 57.6]], "symbols": "Ge S S Ge Ge S S Ge Ge S S Ge Ge S S Ge Ge S S Ge Ge S S Ge Ge S S Ge Ge S S Ge Ge S S Ge Ge S S Ge Ge S S Ge Ge S S Ge Ge S S Ge Ge S S Ge Ge S S Ge Ge S S Ge Ge S S Ge Ge S S Ge Ge S S Ge Ge S S Ge Sc S S Sc S S Sc S S Sc Sc S S Sc S S Sc S S Sc Sc S S Sc S S Sc S S Sc Sc S S Sc S S Sc S S Sc Sc S S Sc S S Sc S S Sc Sc S S Sc S S Sc S S Sc Sc S S Sc S S Sc S S Sc Sc S S Sc S S Sc S S Sc", "substrate_atoms": 80, "positions_from_the_learned_potential_A": [[2.71, 0.47, 6.59], [0.91, 1.48, 7.86], [2.7, 8.92, 7.88], [0.9, 3.92, 8.35], [0.9, 9.25, 9.47], [2.7, 3.63, 9.93], [0.9, 6.89, 10.06], [2.71, 1.26, 10.66], [2.7, 6.58, 11.65], [0.91, 1.61, 12.25], [2.7, 8.92, 12.36], [0.9, 3.96, 12.9], [0.9, 9.22, 13.95], [2.7, 3.66, 14.5], [0.9, 6.85, 14.56], [2.7, 1.3, 15.11], [2.7, 6.56, 16.16], [0.9, 1.59, 16.7], [2.7, 8.92, 16.76], [0.9, 3.96, 17.31], [0.9, 9.22, 18.36], [2.7, 3.66, 18.91], [0.9, 6.85, 18.97], [2.7, 1.3, 19.52], [2.7, 6.56, 20.56], [0.9, 1.59, 21.11], [2.7, 8.92, 21.17], [0.9, 3.96, 21.72], [0.9, 9.22, 22.77], [2.7, 3.66, 23.32], [0.9, 6.86, 23.41], [2.71, 1.32, 24.04], [2.71, 6.55, 24.99], [0.9, 1.61, 25.64], [2.71, 8.9, 25.67], [0.9, 4.0, 26.18], [0.9, 9.17, 27.26], [2.69, 3.66, 27.81], [0.9, 6.71, 27.65], [2.58, 5.7, 29.03], [6.31, 0.47, 6.59], [4.51, 1.48, 7.86], [6.31, 8.92, 7.88], [4.5, 3.92, 8.35], [4.5, 9.25, 9.47], [6.3, 3.63, 9.93], [4.5, 6.89, 10.06], [6.31, 1.26, 10.66], [6.31, 6.58, 11.65], [4.51, 1.61, 12.25], [6.3, 8.92, 12.36], [4.5, 3.96, 12.9], [4.5, 9.22, 13.95], [6.3, 3.66, 14.5], [4.5, 6.85, 14.56], [6.3, 1.3, 15.11], [6.3, 6.56, 16.16], [4.5, 1.59, 16.7], [6.3, 8.92, 16.76], [4.5, 3.96, 17.31], [4.5, 9.22, 18.36], [6.3, 3.66, 18.91], [4.5, 6.85, 18.97], [6.3, 1.3, 19.52], [6.3, 6.56, 20.56], [4.5, 1.59, 21.11], [6.3, 8.92, 21.17], [4.5, 3.96, 21.72], [4.5, 9.22, 22.77], [6.3, 3.66, 23.32], [4.5, 6.87, 23.38], [6.3, 1.32, 24.04], [6.3, 6.55, 24.99], [4.5, 1.65, 25.64], [6.3, 8.89, 25.67], [4.5, 4.03, 26.22], [4.5, 9.21, 27.29], [6.31, 3.67, 27.81], [4.5, 6.82, 27.87], [6.42, 5.72, 29.01], [2.71, 4.2, 50.72], [2.72, 6.63, 51.01], [2.7, 1.77, 51.01], [0.91, 6.83, 49.24], [0.88, 4.19, 49.12], [4.54, 4.21, 49.11], [4.51, 6.83, 49.22], [2.74, 1.65, 47.37], [2.69, 6.76, 47.37], [2.71, 4.2, 47.27], [0.91, 6.83, 45.47], [4.48, 4.14, 45.43], [0.95, 4.27, 45.43], [6.31, 4.2, 43.67], [2.69, 6.83, 43.63], [2.74, 1.57, 43.63], [2.71, 4.2, 43.59], [0.87, 4.27, 41.82], [4.55, 4.14, 41.82], [0.91, 6.83, 41.78], [6.32, 4.21, 39.92], [2.75, 1.51, 39.88], [2.67, 6.9, 39.88], [0.91, 1.57, 38.11], [4.54, 4.2, 38.08], [0.89, 4.2, 38.08], [4.51, 1.57, 38.04], [2.75, 6.9, 36.27], [2.68, 1.51, 36.27], [6.32, 4.2, 36.23], [0.91, 1.55, 34.43], [0.89, 4.12, 34.37], [4.53, 4.29, 34.37], [2.72, 4.23, 32.58], [2.71, 1.59, 32.56], [2.71, 6.81, 32.55], [6.29, 4.23, 32.55], [4.49, 4.22, 30.8], [0.91, 4.1, 30.73], [4.51, 6.81, 30.79], [6.31, 9.46, 50.72], [6.32, 1.37, 51.01], [6.3, 7.03, 51.01], [4.51, 1.57, 49.24], [4.48, 9.45, 49.12], [0.94, 9.47, 49.11], [0.91, 1.57, 49.22], [6.34, 6.91, 47.37], [6.29, 1.5, 47.37], [6.31, 9.46, 47.27], [4.52, 1.57, 45.47], [0.87, 9.4, 45.43], [4.55, 9.53, 45.43], [2.71, 9.46, 43.67], [6.29, 1.57, 43.63], [6.34, 6.83, 43.63], [6.31, 9.46, 43.59], [4.47, 9.53, 41.82], [0.95, 9.4, 41.82], [4.51, 1.57, 41.78], [2.71, 9.46, 39.92], [6.35, 6.77, 39.88], [6.27, 1.64, 39.88], [4.51, 6.83, 38.11], [0.94, 9.46, 38.08], [4.49, 9.46, 38.08], [0.91, 6.83, 38.04], [6.35, 1.64, 36.27], [6.28, 6.77, 36.27], [2.71, 9.46, 36.23], [4.52, 6.86, 34.4], [4.49, 9.4, 34.31], [0.94, 9.53, 34.32], [6.31, 9.44, 32.47], [6.31, 6.83, 32.55], [6.31, 1.57, 32.56], [2.71, 9.44, 32.46], [0.9, 9.68, 30.67], [4.52, 9.3, 30.71], [0.91, 1.59, 30.94]], "relaxed_positions_A": [[2.71, 0.47, 6.59], [0.91, 1.48, 7.86], [2.7, 8.92, 7.88], [0.9, 3.92, 8.35], [0.9, 9.25, 9.47], [2.7, 3.63, 9.93], [0.9, 6.89, 10.06], [2.71, 1.26, 10.66], [2.7, 6.58, 11.65], [0.91, 1.61, 12.25], [2.7, 8.92, 12.36], [0.9, 3.96, 12.9], [0.9, 9.22, 13.95], [2.7, 3.66, 14.5], [0.9, 6.85, 14.56], [2.7, 1.3, 15.11], [2.7, 6.56, 16.16], [0.9, 1.59, 16.7], [2.7, 8.92, 16.76], [0.9, 3.96, 17.31], [0.9, 9.22, 18.36], [2.7, 3.66, 18.91], [0.9, 6.85, 18.97], [2.7, 1.3, 19.52], [2.7, 6.56, 20.56], [0.9, 1.59, 21.11], [2.7, 8.92, 21.17], [0.9, 3.96, 21.72], [0.9, 9.22, 22.77], [2.7, 3.67, 23.32], [0.9, 6.86, 23.4], [2.71, 1.33, 24.04], [2.72, 6.54, 24.97], [0.9, 1.63, 25.64], [2.71, 8.92, 25.62], [0.9, 4.0, 26.16], [0.9, 9.17, 27.21], [2.69, 3.66, 27.8], [0.9, 6.69, 27.53], [2.55, 5.71, 28.99], [6.31, 0.47, 6.59], [4.51, 1.48, 7.86], [6.31, 8.92, 7.88], [4.5, 3.92, 8.35], [4.5, 9.25, 9.47], [6.3, 3.63, 9.93], [4.5, 6.89, 10.06], [6.31, 1.26, 10.66], [6.31, 6.58, 11.65], [4.51, 1.61, 12.25], [6.3, 8.92, 12.36], [4.5, 3.96, 12.9], [4.5, 9.22, 13.95], [6.3, 3.66, 14.5], [4.5, 6.85, 14.56], [6.3, 1.3, 15.11], [6.3, 6.56, 16.16], [4.5, 1.59, 16.7], [6.3, 8.92, 16.76], [4.5, 3.96, 17.31], [4.5, 9.22, 18.36], [6.3, 3.66, 18.91], [4.5, 6.85, 18.97], [6.3, 1.3, 19.52], [6.3, 6.56, 20.56], [4.5, 1.59, 21.11], [6.3, 8.92, 21.17], [4.5, 3.96, 21.72], [4.5, 9.22, 22.77], [6.3, 3.67, 23.32], [4.5, 6.86, 23.36], [6.3, 1.33, 24.04], [6.29, 6.54, 24.97], [4.5, 1.67, 25.64], [6.29, 8.92, 25.62], [4.5, 4.04, 26.21], [4.51, 9.22, 27.24], [6.32, 3.67, 27.8], [4.5, 6.83, 27.88], [6.45, 5.73, 28.96], [2.71, 4.19, 50.72], [2.72, 6.62, 51.01], [2.7, 1.76, 51.0], [0.91, 6.82, 49.23], [0.88, 4.18, 49.11], [4.54, 4.2, 49.11], [4.51, 6.82, 49.22], [2.73, 1.64, 47.36], [2.69, 6.75, 47.36], [2.71, 4.19, 47.27], [0.91, 6.82, 45.47], [4.47, 4.13, 45.43], [0.94, 4.26, 45.43], [6.31, 4.19, 43.67], [2.69, 6.82, 43.63], [2.74, 1.56, 43.63], [2.71, 4.19, 43.59], [0.87, 4.26, 41.82], [4.55, 4.13, 41.82], [0.91, 6.82, 41.78], [6.31, 4.2, 39.92], [2.75, 1.5, 39.88], [2.67, 6.89, 39.88], [0.91, 1.56, 38.11], [4.54, 4.19, 38.07], [0.88, 4.19, 38.07], [4.51, 1.56, 38.04], [2.74, 6.89, 36.27], [2.67, 1.5, 36.27], [6.31, 4.19, 36.23], [0.9, 1.54, 34.42], [0.88, 4.11, 34.36], [4.53, 4.27, 34.37], [2.72, 4.22, 32.57], [2.7, 1.58, 32.56], [2.71, 6.81, 32.54], [6.3, 4.22, 32.54], [4.49, 4.25, 30.79], [0.92, 4.06, 30.74], [4.51, 6.82, 30.77], [6.31, 9.45, 50.72], [6.32, 1.36, 51.01], [6.3, 7.02, 51.0], [4.51, 1.56, 49.23], [4.48, 9.44, 49.11], [0.94, 9.46, 49.11], [0.91, 1.56, 49.22], [6.33, 6.9, 47.36], [6.29, 1.49, 47.36], [6.31, 9.45, 47.27], [4.51, 1.56, 45.47], [0.87, 9.39, 45.43], [4.55, 9.52, 45.43], [2.71, 9.45, 43.67], [6.29, 1.56, 43.63], [6.34, 6.82, 43.63], [6.31, 9.45, 43.59], [4.47, 9.52, 41.82], [0.95, 9.39, 41.82], [4.51, 1.56, 41.78], [2.71, 9.46, 39.92], [6.35, 6.76, 39.88], [6.27, 1.63, 39.88], [4.51, 6.82, 38.11], [0.94, 9.45, 38.07], [4.48, 9.45, 38.07], [0.91, 6.82, 38.04], [6.35, 1.63, 36.27], [6.28, 6.76, 36.27], [2.71, 9.45, 36.23], [4.51, 6.85, 34.4], [4.48, 9.39, 34.32], [0.94, 9.52, 34.32], [6.31, 9.43, 32.48], [6.31, 6.83, 32.54], [6.32, 1.56, 32.55], [2.71, 9.43, 32.45], [0.9, 9.64, 30.67], [4.52, 9.3, 30.71], [0.91, 1.56, 30.92]], "largest_force_eV_per_A": 0.044}, "run_times": ["structure search with the learned potential PET-MAD and D3 (160 atoms): 246 s on 16 vCPUs (Intel Xeon).", "r²SCAN+rVV10 potentials and edges of a bulk crystal in our DFT code, 2 runs (8 to 20 atoms): 6 s each on 16 vCPUs (AMD EPYC, Intel Xeon).", "HSE06 band edges of a bulk crystal in our DFT code (8 atoms): 6 s on 16 vCPUs (AMD EPYC).", "HSE06 band edges of a bulk crystal in our DFT code (20 atoms): 10 s on 60 vCPUs (AMD EPYC).", "r²SCAN+rVV10 relaxation of a slab in our DFT code, 3 runs (80 to 160 atoms): 50 to 340 s each on 16 vCPUs (AMD EPYC, Intel Xeon).", "r²SCAN+rVV10 single point of a slab in our DFT code, 3 runs (80 to 160 atoms): 30 to 167 s each on 16 vCPUs (AMD EPYC)."]}